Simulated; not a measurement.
{"material": "F-43m ZnTe(110) on R-3 ZnTiO₃(10-14)", "family": "junctions of semiconductors and insulators", "design": {"substrate": "ZnTiO3", "film": "ZnTe", "fit": 1}, "method": "One abrupt interface between two stoichiometric slabs in vacuum, at 0 K, with the film strained to the substrate. Indices are on the axes of each space group's standard setting. Each crystal was relaxed beforehand in r²SCAN+rVV10 in VASP. The learned potential PET-MAD ranked its faces and endings, and with D3 chose the arrangement, and but for magnetic metals and some other magnets set the film's thinning and inner displacements and each slab's far face, which DFT holds as they are. r²SCAN+rVV10 in our DFT code (PAW, 480 eV, dipole correction) relaxed up to 6 Å on each side of the interface, and the same atoms of each slab alone, for up to three pairs of endings. The values are those of the pair with the highest work of separation less the cost of its two cuts, which is the potential's less what the bare slabs gain in DFT. Band edges are those of the unstrained bulk crystals in HSE06, plus any spin–orbit shift from r²SCAN in VASP, lined up by the atoms' potentials in each slab's middle, and followed to the interface along any field there.", "check_against_measurements": {"summary": "The valence offsets were compared with published measurements on 103 pairs, whatever face was measured, and the conduction offsets on 40, many of them derived from measured gaps. They were 0.91 and 0.93 eV off (root mean square). Half of the valence offsets were within 0.38 eV, but 19 missed by over 1 eV, and the worst by 3.9 eV. Sorted afterwards, those with a face that is said to be made neutral by a partly filled plane, or with a warning of a field, did no better than predicting no change, and those with a gap of over 6 eV were about 1.2 eV off. The work and the dipole are unchecked. About a fifth of the library was added after this comparison: most of its magnets, ordered alloys and semimetals, every crystal of over 24 atoms, and those with Pr, Nd or a noble gas.", "properties": {"valence offset": {"bar": "missed, with a mean error in a change of 0.92 eV, against a bar of 0.35 and 1.76 for predicting no change", "least_change_taken_as_resolved": "0.95 eV"}, "conduction offset": {"bar": "missed, with a mean error in a change of 0.70 eV, against a bar of 0.35 and 1.42 for predicting no change", "least_change_taken_as_resolved": "0.95 eV"}}}, "known_limit": "Our DFT code often warns that a k-mesh, which is shifted off Γ, lacks the crystal's symmetry. For 107 bulk crystals with that warning, the HSE06 gaps were within 0.1 eV of VASP's. Its effect on the slabs is untested.", "warnings": ["Nothing tests how far the two crystals would react in time, or whether this interface could be grown. Other faces, endings or oxygen contents can give very different values."], "caution": "Some of these results are doubtful; see the notes after them.", "substrate": {"formula": "ZnTiO3", "space_group": "R-3", "lattice_lengths_A": [5.069, 5.069, 13.822], "face": "(10-14)", "cells_in_the_ending": 1, "outer_planes_before_relaxing": "O, O₂ at 0.7 Å, ZnTi at 1.1 Å, ZnTi at 1.5 Å (the cut goes through a plane of O₂, and leaves it partly filled, with O)", "on_the_relaxed_bare_face": "each element's outermost atom lies at a depth of 0.0 Å for O, 1.0 Å for Ti and 1.1 Å for Zn", "hse06_gap_eV": 4.76, "r2scan_rvv10_gap_without_spin_orbit_coupling_eV": 3.45, "spin_orbit_coupling_included": true, "bare_ionisation_energy_eV": 8.35, "bare_electron_affinity_eV": 3.59}, "film": {"formula": "ZnTe", "space_group": "F-43m", "lattice_lengths_A": [6.085, 6.085, 6.085], "face": "(110)", "cells_in_the_ending": 1, "outer_planes_before_relaxing": "ZnTe, ZnTe at 2.2 Å", "on_the_relaxed_bare_face": "each element's outermost atom lies at a depth of 0.0 Å for Te and 0.8 Å for Zn", "note": "The lattice lengths are the unstrained crystal's, and the bare levels the strained film's.", "hse06_gap_eV": 2.03, "r2scan_rvv10_gap_without_spin_orbit_coupling_eV": 1.83, "spin_orbit_coupling_included": true, "bare_ionisation_energy_eV": 5.35, "bare_electron_affinity_eV": 3.31}, "fit": "3 cells of ZnTe(110) on 2 of ZnTiO₃(10-14), with [1-1-2] along [20-2-1], in 75.5 Å² and 194 atoms; the film is strained by −0.1% and −3.8% in the plane and +1.4% along its normal", "values": {"valence_offset_eV": 2.96, "conduction_offset_eV": 0.23, "work_of_separation_J_per_m2": 0.51, "shortest_distance_across_A": 1.99, "interface_dipole_eV": -0.05, "alignment": "staggered (type II), with the lower conduction edge in ZnTiO₃ and the higher valence edge in ZnTe"}, "standard_errors": {}, "definitions": {"valence_offset_eV": "The film's valence edge less the substrate's.", "conduction_offset_eV": "The film's conduction edge less the substrate's.", "work_of_separation_J_per_m2": "The energy to part the interface into two relaxed slabs, with the film still strained.", "shortest_distance_across_A": "The shortest distance between an atom of the substrate and one of the film.", "interface_dipole_eV": "How far joining raises the film's levels against the substrate's, from where a common vacuum level puts them."}, "search": ["the learned potential PET-MAD, with D3's dispersion, relaxed 32 placings, and has a work of separation of 0.54 J/m² for this one", "ZnTiO₃ ends, before relaxing and in one cell of its face, in O, O₂ at 0.7 Å, ZnTi at 1.1 Å, ZnTi at 1.5 Å (the cut goes through a plane of O₂, and leaves it partly filled, with O)", "ZnTe ends, before relaxing and in one cell of its face, in ZnTe, ZnTe at 2.2 Å"], "other_endings": [], "bonding": "shortest distance across 1.99 Å (Zn–O, the film's atom first); contacts within 1.17 times their covalent radii and 0.7 Å of both atoms' shortest: Zn–O 4.0 per nm² at 1.99–2.12 Å, Te–Zn 2.6 per nm² at 2.74–2.81 Å, Te–Ti 1.3 per nm² at 2.89 Å", "structure": {"cell_A": [[0.0, 7.449, 0.0], [-10.139, 0.0, 0.0], [0.0, 0.0, 51.2]], "symbols": "O O O Ti Zn Zn Ti O O O O O O Ti Zn Zn Ti O O O O O O Ti Zn Zn Ti O O O O O O Ti Zn Zn Ti O O O O O O Ti Zn Zn Ti O O O O O O Ti Zn Zn Ti O O O O O O Ti Zn Zn Ti O O O O O O Ti Zn Zn Ti O O O O O O Ti Zn Zn Ti O O O O O O Ti Zn Zn Ti O O O O O O Ti Zn Zn Ti O O O O O O Ti Zn Zn Ti O O O O O O Ti Zn Zn Ti O O O O O O Ti Zn Zn Ti O O O Zn Te Zn Te Zn Te Zn Te Zn Te Zn Te Zn Te Zn Te Zn Te Zn Te Zn Te Zn Te Zn Te Zn Te Zn Te Zn Te Zn Te Zn Te Zn Te Zn Te Zn Te Zn Te Zn Te Zn Te Zn Te Zn Te Zn Te", "substrate_atoms": 140, "positions_from_the_learned_potential_A": [[-1.58, 0.07, 6.66], [-0.71, 4.83, 7.35], [-4.32, 1.16, 7.34], [-5.32, 6.61, 7.61], [-5.19, 2.86, 7.81], [-2.48, 4.57, 8.2], [-2.69, 0.66, 7.96], [-3.49, 6.26, 8.16], [-1.97, 2.45, 8.35], [-1.08, 7.14, 9.15], [-4.1, 3.59, 9.32], [-3.29, 0.89, 10.02], [-1.72, 4.52, 10.13], [-2.57, 2.58, 10.32], [-2.56, 6.35, 10.44], [-5.11, 0.45, 10.7], [-5.09, 4.13, 10.82], [-0.88, 2.24, 11.04], [-4.37, 5.84, 11.11], [-3.54, 3.18, 11.83], [-1.55, 7.0, 12.03], [-0.7, 4.36, 12.75], [-4.22, 0.5, 12.78], [-5.07, 6.08, 13.06], [-5.07, 2.29, 13.13], [-2.53, 3.91, 13.45], [-2.53, 0.12, 13.52], [-3.39, 5.7, 13.8], [-1.83, 1.84, 13.83], [-0.98, 6.65, 14.55], [-4.09, 3.0, 14.75], [-3.23, 0.36, 15.46], [-1.68, 3.95, 15.5], [-2.53, 2.08, 15.77], [-2.53, 5.74, 15.85], [-5.07, 7.36, 16.16], [-5.07, 3.57, 16.24], [-0.85, 1.7, 16.51], [-4.37, 5.29, 16.55], [-3.52, 2.65, 17.26], [-1.55, 6.45, 17.46], [-0.7, 3.81, 18.18], [-4.22, 7.4, 18.21], [-5.07, 5.53, 18.49], [-5.07, 1.74, 18.56], [-2.53, 3.36, 18.88], [-2.53, 7.02, 18.95], [-3.39, 5.15, 19.23], [-1.83, 1.29, 19.26], [-1.0, 6.08, 19.97], [-4.09, 2.45, 20.22], [-3.25, 7.28, 20.9], [-1.67, 3.39, 20.94], [-2.55, 1.52, 21.21], [-2.56, 5.17, 21.22], [-5.07, 6.82, 21.6], [-5.06, 3.03, 21.7], [-0.85, 1.1, 21.91], [-4.37, 4.75, 21.96], [-3.45, 2.11, 22.78], [-1.49, 5.9, 22.76], [-0.64, 3.18, 23.61], [-4.15, 6.89, 23.69], [-5.01, 5.04, 23.92], [-4.97, 1.21, 24.06], [-2.43, 2.91, 24.36], [-2.36, 6.37, 24.27], [-3.34, 4.66, 24.61], [-1.78, 0.68, 24.85], [-0.94, 5.6, 25.23], [-6.65, 0.07, 6.66], [-5.78, 4.83, 7.35], [-9.39, 1.16, 7.34], [-0.25, 6.61, 7.61], [-0.13, 2.86, 7.81], [-7.55, 4.57, 8.2], [-7.76, 0.66, 7.96], [-8.56, 6.26, 8.16], [-7.04, 2.45, 8.35], [-6.15, 7.14, 9.15], [-9.17, 3.59, 9.32], [-8.35, 0.89, 10.02], [-6.78, 4.52, 10.13], [-7.64, 2.58, 10.32], [-7.63, 6.35, 10.44], [-0.04, 0.45, 10.7], [-0.02, 4.13, 10.82], [-5.95, 2.24, 11.04], [-9.44, 5.84, 11.11], [-8.61, 3.18, 11.83], [-6.62, 7.0, 12.03], [-5.77, 4.36, 12.75], [-9.29, 0.5, 12.78], [-10.14, 6.08, 13.06], [-10.14, 2.29, 13.13], [-7.6, 3.91, 13.45], [-7.6, 0.12, 13.52], [-8.46, 5.7, 13.8], [-6.9, 1.84, 13.83], [-6.05, 6.65, 14.55], [-9.16, 3.0, 14.75], [-8.3, 0.36, 15.46], [-6.75, 3.95, 15.5], [-7.6, 2.08, 15.77], [-7.6, 5.74, 15.85], [-10.14, 7.36, 16.16], [-10.14, 3.57, 16.24], [-5.92, 1.7, 16.51], [-9.44, 5.29, 16.55], [-8.59, 2.65, 17.26], [-6.62, 6.45, 17.46], [-5.77, 3.81, 18.18], [-9.29, 7.4, 18.21], [-10.14, 5.53, 18.49], [-10.14, 1.74, 18.56], [-7.6, 3.36, 18.88], [-7.6, 7.02, 18.95], [-8.46, 5.15, 19.23], [-6.9, 1.29, 19.26], [-6.05, 6.11, 19.99], [-9.14, 2.45, 20.18], [-8.3, 7.26, 20.9], [-6.74, 3.4, 20.98], [-7.58, 1.51, 21.18], [-7.56, 5.21, 21.28], [-10.12, 6.75, 21.51], [-10.13, 3.02, 21.65], [-5.91, 1.16, 21.93], [-9.37, 4.71, 22.01], [-8.63, 2.02, 22.68], [-6.6, 5.92, 22.9], [-5.67, 3.25, 23.67], [-9.2, 6.79, 23.75], [-10.01, 4.92, 23.96], [-0.11, 1.06, 23.81], [-7.51, 2.77, 24.12], [-7.45, 6.65, 24.42], [-8.53, 4.23, 24.87], [-6.95, 0.88, 24.55], [-6.0, 5.62, 25.34], [-2.45, 1.57, 43.78], [-1.5, 3.82, 44.54], [-2.17, 4.88, 42.24], [-1.39, 7.39, 42.1], [-8.94, 3.67, 39.93], [-1.4, 3.69, 39.99], [-2.17, 4.89, 37.78], [-1.38, 7.39, 37.78], [-2.17, 1.17, 35.6], [-1.38, 3.67, 35.6], [-2.17, 4.89, 33.42], [-1.38, 7.39, 33.42], [-2.22, 1.11, 31.22], [-1.36, 3.58, 31.29], [-2.14, 4.7, 29.06], [-1.43, 7.21, 29.13], [-2.04, 0.88, 26.86], [-1.37, 3.33, 27.0], [-5.83, 6.54, 43.78], [-4.88, 1.34, 44.54], [-5.55, 2.39, 42.24], [-4.77, 4.91, 42.1], [-2.18, 1.18, 39.93], [-4.78, 1.2, 39.99], [-5.55, 2.41, 37.78], [-4.76, 4.91, 37.78], [-5.55, 6.14, 35.6], [-4.76, 1.18, 35.6], [-5.55, 2.41, 33.42], [-4.76, 4.91, 33.42], [-5.53, 6.14, 31.23], [-4.8, 1.2, 31.21], [-5.53, 2.42, 28.98], [-4.73, 4.9, 29.06], [-5.74, 6.33, 27.16], [-4.63, 1.2, 26.81], [-9.21, 4.06, 43.78], [-8.26, 6.3, 44.54], [-8.93, 7.36, 42.24], [-8.15, 2.42, 42.1], [-5.56, 6.15, 39.93], [-8.16, 6.17, 39.99], [-8.93, 7.38, 37.78], [-8.14, 2.42, 37.78], [-8.93, 3.65, 35.6], [-8.14, 6.15, 35.6], [-8.93, 7.38, 33.42], [-8.14, 2.42, 33.42], [-8.9, 3.69, 31.22], [-8.12, 6.19, 31.28], [-9.04, 0.2, 29.33], [-8.11, 2.59, 28.98], [-9.03, 4.05, 26.88], [-8.33, 6.5, 27.17]], "relaxed_positions_A": [[-1.58, 0.07, 6.66], [-0.71, 4.83, 7.35], [-4.32, 1.16, 7.34], [-5.32, 6.61, 7.61], [-5.19, 2.86, 7.81], [-2.48, 4.57, 8.2], [-2.69, 0.66, 7.96], [-3.49, 6.26, 8.16], [-1.97, 2.45, 8.35], [-1.08, 7.14, 9.15], [-4.1, 3.59, 9.32], [-3.29, 0.89, 10.02], [-1.72, 4.52, 10.13], [-2.57, 2.58, 10.32], [-2.56, 6.35, 10.44], [-5.11, 0.45, 10.7], [-5.09, 4.13, 10.82], [-0.88, 2.24, 11.04], [-4.37, 5.84, 11.11], [-3.54, 3.18, 11.83], [-1.55, 7.0, 12.03], [-0.7, 4.36, 12.75], [-4.22, 0.5, 12.78], [-5.07, 6.08, 13.06], [-5.07, 2.29, 13.13], [-2.53, 3.91, 13.45], [-2.53, 0.12, 13.52], [-3.39, 5.7, 13.8], [-1.83, 1.84, 13.83], [-0.98, 6.65, 14.55], [-4.09, 3.0, 14.75], [-3.23, 0.36, 15.46], [-1.68, 3.95, 15.5], [-2.53, 2.08, 15.77], [-2.53, 5.74, 15.85], [-5.07, 7.36, 16.16], [-5.07, 3.57, 16.24], [-0.85, 1.7, 16.51], [-4.37, 5.29, 16.55], [-3.52, 2.65, 17.26], [-1.55, 6.45, 17.46], [-0.7, 3.81, 18.18], [-4.22, 7.4, 18.21], [-5.07, 5.53, 18.49], [-5.07, 1.74, 18.56], [-2.53, 3.36, 18.88], [-2.53, 7.02, 18.95], [-3.39, 5.15, 19.23], [-1.83, 1.29, 19.26], [-0.99, 6.08, 19.96], [-4.08, 2.44, 20.21], [-3.24, 7.28, 20.89], [-1.67, 3.39, 20.93], [-2.56, 1.53, 21.23], [-2.57, 5.16, 21.23], [-5.07, 6.82, 21.62], [-5.07, 3.04, 21.71], [-0.85, 1.1, 21.9], [-4.38, 4.75, 21.95], [-3.45, 2.11, 22.78], [-1.51, 5.9, 22.77], [-0.66, 3.18, 23.6], [-4.17, 6.89, 23.66], [-5.03, 5.05, 23.93], [-4.96, 1.22, 24.09], [-2.43, 2.91, 24.44], [-2.39, 6.36, 24.27], [-3.36, 4.67, 24.61], [-1.78, 0.66, 24.86], [-0.96, 5.58, 25.23], [-6.65, 0.07, 6.66], [-5.78, 4.83, 7.35], [-9.39, 1.16, 7.34], [-0.25, 6.61, 7.61], [-0.13, 2.86, 7.81], [-7.55, 4.57, 8.2], [-7.76, 0.66, 7.96], [-8.56, 6.26, 8.16], [-7.04, 2.45, 8.35], [-6.15, 7.14, 9.15], [-9.17, 3.59, 9.32], [-8.35, 0.89, 10.02], [-6.78, 4.52, 10.13], [-7.64, 2.58, 10.32], [-7.63, 6.35, 10.44], [-0.04, 0.45, 10.7], [-0.02, 4.13, 10.82], [-5.95, 2.24, 11.04], [-9.44, 5.84, 11.11], [-8.61, 3.18, 11.83], [-6.62, 7.0, 12.03], [-5.77, 4.36, 12.75], [-9.29, 0.5, 12.78], [-10.14, 6.08, 13.06], [-10.14, 2.29, 13.13], [-7.6, 3.91, 13.45], [-7.6, 0.12, 13.52], [-8.46, 5.7, 13.8], [-6.9, 1.84, 13.83], [-6.05, 6.65, 14.55], [-9.16, 3.0, 14.75], [-8.3, 0.36, 15.46], [-6.75, 3.95, 15.5], [-7.6, 2.08, 15.77], [-7.6, 5.74, 15.85], [-10.14, 7.36, 16.16], [-10.14, 3.57, 16.24], [-5.92, 1.7, 16.51], [-9.44, 5.29, 16.55], [-8.59, 2.65, 17.26], [-6.62, 6.45, 17.46], [-5.77, 3.81, 18.18], [-9.29, 7.4, 18.21], [-10.14, 5.53, 18.49], [-10.14, 1.74, 18.56], [-7.6, 3.36, 18.88], [-7.6, 7.02, 18.95], [-8.46, 5.15, 19.23], [-6.9, 1.29, 19.26], [-6.04, 6.11, 19.97], [-9.14, 2.45, 20.17], [-8.3, 7.25, 20.89], [-6.74, 3.4, 20.96], [-7.59, 1.51, 21.19], [-7.57, 5.2, 21.29], [-10.12, 6.75, 21.54], [-10.13, 3.02, 21.65], [-5.91, 1.17, 21.92], [-9.39, 4.71, 21.99], [-8.62, 2.04, 22.67], [-6.61, 5.92, 22.89], [-5.68, 3.25, 23.65], [-9.21, 6.79, 23.72], [-10.02, 4.92, 23.96], [-0.13, 1.07, 23.83], [-7.52, 2.77, 24.15], [-7.47, 6.66, 24.41], [-8.54, 4.23, 24.86], [-6.95, 0.89, 24.54], [-6.03, 5.63, 25.33], [-2.47, 1.56, 43.81], [-1.51, 3.81, 44.57], [-2.18, 4.87, 42.26], [-1.4, 7.38, 42.13], [-8.96, 3.66, 39.96], [-1.41, 3.68, 40.02], [-2.18, 4.89, 37.81], [-1.4, 7.38, 37.81], [-2.18, 1.16, 35.63], [-1.4, 3.66, 35.63], [-2.18, 4.89, 33.45], [-1.4, 7.38, 33.45], [-2.24, 1.1, 31.26], [-1.38, 3.57, 31.31], [-2.16, 4.66, 29.08], [-1.44, 7.18, 29.17], [-2.0, 0.82, 26.9], [-1.36, 3.29, 27.01], [-5.85, 6.53, 43.81], [-4.89, 1.33, 44.57], [-5.56, 2.38, 42.26], [-4.78, 4.9, 42.13], [-2.2, 1.18, 39.96], [-4.79, 1.19, 40.02], [-5.56, 2.4, 37.81], [-4.78, 4.9, 37.81], [-5.56, 6.13, 35.63], [-4.78, 1.17, 35.63], [-5.56, 2.4, 33.45], [-4.78, 4.9, 33.45], [-5.53, 6.11, 31.25], [-4.82, 1.19, 31.22], [-5.54, 2.41, 29.0], [-4.75, 4.89, 29.05], [-5.81, 6.35, 27.17], [-4.61, 1.19, 26.81], [-9.23, 4.05, 43.81], [-8.27, 6.29, 44.57], [-8.94, 7.35, 42.26], [-8.16, 2.41, 42.13], [-5.58, 6.14, 39.96], [-8.17, 6.16, 40.02], [-8.94, 7.37, 37.81], [-8.16, 2.42, 37.81], [-8.94, 3.64, 35.63], [-8.16, 6.14, 35.63], [-8.94, 7.37, 33.45], [-8.16, 2.42, 33.45], [-8.91, 3.69, 31.26], [-8.12, 6.18, 31.3], [-9.05, 0.21, 29.37], [-8.13, 2.6, 29.0], [-9.04, 4.09, 26.92], [-8.4, 6.57, 27.14]], "largest_force_eV_per_A": 0.07}, "notes_on_the_results": {"warnings": ["ZnTiO₃'s bare levels, and so the dipole, are those of its partly filled plane, and may be far from a real surface's. So may the line-up, where the crystals hardly bond."]}, "run_times": ["structure search with the learned potential PET-MAD and D3 (194 atoms): 539 s on 16 vCPUs (AMD EPYC).", "r²SCAN+rVV10 potentials and edges of a bulk crystal in our DFT code, 2 runs (2 to 10 atoms): 4 to 10 s each on 16 vCPUs (AMD EPYC).", "HSE06 band edges of a bulk crystal in our DFT code, 2 runs (2 to 10 atoms): 10 to 26 s each on 16 vCPUs (AMD EPYC, Intel Xeon).", "r²SCAN+rVV10 relaxation of a slab in our DFT code, 3 runs (54 to 194 atoms): 75 to 406 s each on 16 vCPUs (AMD EPYC, Intel Xeon).", "r²SCAN+rVV10 single point of a slab in our DFT code, 3 runs (54 to 194 atoms): 31 to 316 s each on 16 vCPUs (AMD EPYC)."]}